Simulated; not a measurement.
{"material": "F-43m ZnTe(110) on Pnma BaCl₂(100)", "family": "junctions of semiconductors and insulators", "design": {"substrate": "BaCl2", "film": "ZnTe", "fit": 1}, "method": "One abrupt interface between two stoichiometric slabs in vacuum, at 0 K, with the film strained to the substrate. Indices are on the axes of each space group's standard setting. Each crystal was relaxed beforehand in r²SCAN+rVV10 in VASP. The learned potential PET-MAD ranked its faces and endings, and with D3 chose the arrangement, and but for magnetic metals and some other magnets set the film's thinning and inner displacements and each slab's far face, which DFT holds as they are. r²SCAN+rVV10 in our DFT code (PAW, 480 eV, dipole correction) relaxed up to 6 Å on each side of the interface, and the same atoms of each slab alone, for up to three pairs of endings. The values are those of the pair with the highest work of separation less the cost of its two cuts, which is the potential's less what the bare slabs gain in DFT. Band edges are those of the unstrained bulk crystals in HSE06, plus any spin–orbit shift from r²SCAN in VASP, lined up by the atoms' potentials in each slab's middle, and followed to the interface along any field there.", "check_against_measurements": {"summary": "The valence offsets were compared with published measurements on 103 pairs, whatever face was measured, and the conduction offsets on 40, many of them derived from measured gaps. They were 0.91 and 0.93 eV off (root mean square). Half of the valence offsets were within 0.38 eV, but 19 missed by over 1 eV, and the worst by 3.9 eV. Sorted afterwards, those with a face that is said to be made neutral by a partly filled plane, or with a warning of a field, did no better than predicting no change, and those with a gap of over 6 eV were about 1.2 eV off. The work and the dipole are unchecked. About a fifth of the library was added after this comparison: most of its magnets, ordered alloys and semimetals, every crystal of over 24 atoms, and those with Pr, Nd or a noble gas.", "properties": {"valence offset": {"bar": "missed, with a mean error in a change of 0.92 eV, against a bar of 0.35 and 1.76 for predicting no change", "least_change_taken_as_resolved": "0.95 eV"}, "conduction offset": {"bar": "missed, with a mean error in a change of 0.70 eV, against a bar of 0.35 and 1.42 for predicting no change", "least_change_taken_as_resolved": "0.95 eV"}}}, "known_limit": "Our DFT code often warns that a k-mesh, which is shifted off Γ, lacks the crystal's symmetry. For 107 bulk crystals with that warning, the HSE06 gaps were within 0.1 eV of VASP's. Its effect on the slabs is untested.", "warnings": ["Nothing tests how far the two crystals would react in time, or whether this interface could be grown. Other faces, endings or oxygen contents can give very different values."], "caution": "Some of these results are doubtful; see the notes after them.", "substrate": {"formula": "BaCl2", "space_group": "Pnma", "lattice_lengths_A": [7.823, 4.708, 9.422], "face": "(100)", "cells_in_the_ending": 1, "outer_planes_before_relaxing": "Cl, Cl at 0.9 Å, Ba₂ at 1.7 Å, Cl at 2.6 Å", "on_the_relaxed_bare_face": "each element's outermost atom lies at a depth of 0.0 Å for Cl and 1.2 Å for Ba", "hse06_gap_eV": 6.25, "r2scan_rvv10_gap_without_spin_orbit_coupling_eV": 5.46, "spin_orbit_coupling_included": true, "bare_ionisation_energy_eV": 8.26, "bare_electron_affinity_eV": 2.0}, "film": {"formula": "ZnTe", "space_group": "F-43m", "lattice_lengths_A": [6.085, 6.085, 6.085], "face": "(110)", "cells_in_the_ending": 1, "outer_planes_before_relaxing": "ZnTe, ZnTe at 2.2 Å", "on_the_relaxed_bare_face": "each element's outermost atom lies at a depth of 0.0 Å for Te and 0.7 Å for Zn", "note": "The lattice lengths are the unstrained crystal's, and the bare levels the strained film's.", "hse06_gap_eV": 2.03, "r2scan_rvv10_gap_without_spin_orbit_coupling_eV": 1.83, "spin_orbit_coupling_included": true, "bare_ionisation_energy_eV": 5.38, "bare_electron_affinity_eV": 3.35}, "fit": "5 cells of ZnTe(110) on 3 of BaCl₂(100), with [1-11] along [011], in 133.1 Å² and 180 atoms; the film is strained by +3.9% and −2.1% in the plane and −1.2% along its normal", "values": {"valence_offset_eV": 3.48, "conduction_offset_eV": -0.74, "work_of_separation_J_per_m2": 0.42, "shortest_distance_across_A": 2.44, "interface_dipole_eV": 0.6, "alignment": "straddling (type I), with the lower conduction edge in ZnTe and the higher valence edge in ZnTe"}, "standard_errors": {}, "definitions": {"valence_offset_eV": "The film's valence edge less the substrate's.", "conduction_offset_eV": "The film's conduction edge less the substrate's.", "work_of_separation_J_per_m2": "The energy to part the interface into two relaxed slabs, with the film still strained.", "shortest_distance_across_A": "The shortest distance between an atom of the substrate and one of the film.", "interface_dipole_eV": "How far joining raises the film's levels against the substrate's, from where a common vacuum level puts them."}, "search": ["the learned potential PET-MAD, with D3's dispersion, relaxed 32 placings, and has a work of separation of 0.43 J/m² for this one", "BaCl₂ ends, before relaxing and in one cell of its face, in Cl, Cl at 0.9 Å, Ba₂ at 1.7 Å, Cl at 2.6 Å", "ZnTe ends, before relaxing and in one cell of its face, in ZnTe, ZnTe at 2.2 Å"], "other_endings": [], "bonding": "shortest distance across 2.44 Å (Zn–Cl, the film's atom first); contacts within 1.17 times their covalent radii and 0.7 Å of both atoms' shortest: Zn–Cl 3.8 per nm² at 2.44–2.62 Å, Te–Ba 3.8 per nm² at 3.49–3.75 Å", "structure": {"cell_A": [[4.708, 9.422, 0.0], [-9.415, 9.422, 0.0], [0.0, 0.0, 51.2]], "symbols": "Cl Cl Ba Ba Cl Cl Cl Cl Ba Ba Cl Cl Cl Cl Ba Ba Cl Cl Cl Cl Ba Ba Cl Cl Cl Cl Ba Ba Cl Cl Cl Cl Ba Ba Cl Cl Cl Cl Ba Ba Cl Cl Cl Cl Ba Ba Cl Cl Cl Cl Ba Ba Cl Cl Cl Cl Ba Ba Cl Cl Cl Cl Ba Ba Cl Cl Cl Cl Ba Ba Cl Cl Cl Cl Ba Ba Cl Cl Cl Cl Ba Ba Cl Cl Cl Cl Ba Ba Cl Cl Zn Te Zn Te Zn Te Zn Te Zn Te Zn Te Zn Te Zn Te Zn Te Zn Te Zn Te Zn Te Zn Te Zn Te Zn Te Zn Te Zn Te Zn Te Zn Te Zn Te Zn Te Zn Te Zn Te Zn Te Zn Te Zn Te Zn Te Zn Te Zn Te Zn Te Zn Te Zn Te Zn Te Zn Te Zn Te Zn Te Zn Te Zn Te Zn Te Zn Te Zn Te Zn Te Zn Te Zn Te Zn Te", "substrate_atoms": 90, "positions_from_the_learned_potential_A": [[-3.53, 12.43, 6.79], [-8.24, 8.67, 7.05], [-3.53, 15.28, 8.29], [-1.18, 10.64, 8.02], [-1.18, 13.59, 9.09], [-5.88, 7.83, 9.83], [-3.53, 11.0, 10.38], [-3.53, 14.8, 11.33], [-8.24, 8.3, 12.12], [-1.18, 13.01, 12.14], [-1.18, 10.07, 12.96], [-5.88, 6.33, 13.86], [-3.53, 12.52, 14.32], [-8.24, 8.77, 15.21], [-3.53, 15.25, 16.03], [-1.18, 10.54, 16.05], [-1.18, 13.48, 16.87], [-5.88, 7.81, 17.77], [-3.53, 11.04, 18.23], [-3.53, 14.79, 19.12], [-8.24, 8.3, 19.95], [-1.18, 13.01, 19.96], [-1.12, 10.12, 20.94], [-5.86, 6.47, 21.46], [-3.8, 12.42, 22.16], [-8.05, 8.63, 23.17], [-3.3, 15.02, 23.71], [-1.17, 10.22, 24.1], [-5.88, 6.5, 25.66], [0.86, 2.54, 25.5], [1.18, 3.01, 6.79], [1.18, 8.67, 7.05], [1.18, 5.86, 8.29], [-5.89, 10.64, 8.02], [-5.89, 13.59, 9.09], [3.53, 7.83, 9.83], [-8.24, 11.0, 10.38], [1.18, 5.38, 11.33], [1.18, 8.3, 12.12], [-5.88, 13.01, 12.14], [-5.88, 10.07, 12.96], [-5.88, 15.75, 13.86], [1.18, 3.1, 14.32], [1.18, 8.77, 15.21], [1.18, 5.83, 16.03], [-5.88, 10.54, 16.05], [-5.88, 13.48, 16.87], [3.53, 7.81, 17.77], [-8.24, 11.04, 18.23], [1.18, 5.36, 19.12], [1.18, 8.3, 19.95], [-5.88, 13.01, 19.96], [-5.92, 10.06, 20.74], [-5.82, 15.62, 21.87], [1.37, 3.1, 22.06], [1.22, 8.42, 23.07], [0.85, 5.46, 23.97], [-6.01, 10.86, 23.81], [-5.41, 13.59, 25.36], [1.29, 10.27, 25.94], [1.18, 12.43, 6.79], [-3.53, 8.67, 7.05], [-3.53, 5.86, 8.29], [-1.18, 1.21, 8.02], [-1.18, 4.16, 9.09], [-1.17, 7.83, 9.83], [1.18, 11.0, 10.38], [-3.53, 5.38, 11.33], [-3.53, 8.3, 12.12], [-1.18, 3.59, 12.14], [3.53, 10.07, 12.96], [-1.18, 6.33, 13.86], [1.18, 12.52, 14.32], [-3.53, 8.77, 15.21], [-3.53, 5.83, 16.03], [3.53, 10.54, 16.05], [-1.18, 4.06, 16.87], [-1.18, 7.81, 17.77], [1.18, 11.04, 18.23], [-3.53, 5.36, 19.12], [-3.53, 8.3, 19.95], [-1.18, 3.59, 19.96], [3.51, 10.07, 20.9], [-1.24, 6.48, 21.54], [-0.69, 13.03, 23.15], [-3.76, 8.9, 23.14], [-3.58, 5.91, 23.75], [3.59, 10.13, 24.03], [-1.8, 3.54, 23.12], [-1.46, 7.44, 25.25], [-0.48, 14.08, 43.67], [-4.62, 17.66, 44.41], [-3.99, 16.4, 42.19], [-6.11, 6.49, 42.09], [-8.22, 10.72, 39.97], [-4.68, 17.78, 40.01], [-3.99, 16.39, 37.87], [-6.1, 6.48, 37.87], [-0.69, 14.5, 35.74], [-4.69, 17.79, 35.74], [-3.99, 16.39, 33.62], [-6.1, 6.48, 33.62], [-0.7, 14.48, 31.5], [-4.68, 17.77, 31.47], [-4.01, 16.42, 29.27], [-6.12, 6.48, 29.41], [-0.59, 14.38, 27.43], [-4.69, 17.74, 27.06], [-8.01, 10.31, 43.67], [-2.74, 4.47, 44.41], [-2.11, 3.21, 42.19], [0.48, 2.72, 42.09], [-1.63, 6.95, 39.97], [-2.8, 4.59, 40.01], [-2.11, 3.2, 37.87], [0.49, 2.71, 37.87], [-8.23, 10.73, 35.74], [-2.81, 4.6, 35.74], [-2.11, 3.2, 33.62], [0.49, 2.71, 33.62], [-8.22, 10.71, 31.51], [-2.81, 4.61, 31.48], [-2.12, 3.18, 29.34], [0.48, 2.7, 29.41], [-8.11, 10.56, 27.48], [-2.76, 4.46, 27.13], [-1.42, 6.55, 43.67], [-5.56, 10.12, 44.41], [-4.93, 8.86, 42.19], [-2.34, 8.38, 42.09], [-4.45, 12.61, 39.97], [-5.62, 10.24, 40.01], [-4.93, 8.85, 37.87], [-2.34, 8.37, 37.87], [-1.64, 6.96, 35.74], [-5.63, 10.25, 35.74], [-4.93, 8.85, 33.62], [-2.34, 8.37, 33.62], [-1.64, 6.97, 31.48], [-5.62, 10.24, 31.48], [-4.9, 8.8, 29.35], [-2.31, 8.37, 29.34], [-1.43, 6.62, 27.6], [-5.56, 10.13, 27.19], [-4.25, 12.2, 43.67], [1.03, 6.36, 44.41], [1.66, 5.09, 42.19], [-5.16, 14.03, 42.09], [2.14, 8.84, 39.97], [0.97, 6.47, 40.01], [1.66, 5.08, 37.87], [-5.16, 14.02, 37.87], [-4.46, 12.62, 35.74], [0.96, 6.48, 35.74], [1.66, 5.08, 33.62], [-5.16, 14.02, 33.62], [-4.43, 12.6, 31.51], [0.95, 6.47, 31.52], [1.72, 5.01, 29.45], [-5.12, 14.03, 29.41], [-4.48, 12.48, 27.42], [1.13, 6.37, 27.34], [2.34, 8.43, 43.67], [-1.8, 12.01, 44.41], [-1.17, 10.75, 42.19], [1.43, 10.26, 42.09], [-0.69, 14.49, 39.97], [-1.86, 12.12, 40.01], [-1.16, 10.73, 37.87], [1.43, 10.25, 37.87], [2.13, 8.85, 35.74], [-1.87, 12.14, 35.74], [-1.16, 10.73, 33.62], [1.43, 10.25, 33.62], [2.14, 8.82, 31.54], [-1.86, 12.12, 31.47], [-1.2, 10.78, 29.26], [1.38, 10.28, 29.51], [2.19, 8.73, 27.58], [-1.91, 12.14, 27.07]], "relaxed_positions_A": [[-3.53, 12.43, 6.79], [-8.24, 8.67, 7.05], [-3.53, 15.28, 8.29], [-1.18, 10.64, 8.02], [-1.18, 13.59, 9.09], [-5.88, 7.83, 9.83], [-3.53, 11.0, 10.38], [-3.53, 14.8, 11.33], [-8.24, 8.3, 12.12], [-1.18, 13.01, 12.14], [-1.18, 10.07, 12.96], [-5.88, 6.33, 13.86], [-3.53, 12.52, 14.32], [-8.24, 8.77, 15.21], [-3.53, 15.25, 16.03], [-1.18, 10.54, 16.05], [-1.18, 13.48, 16.87], [-5.88, 7.81, 17.77], [-3.53, 11.04, 18.23], [-3.53, 14.79, 19.12], [-8.24, 8.3, 19.95], [-1.18, 13.01, 19.96], [-1.11, 10.11, 20.9], [-5.86, 6.48, 21.44], [-3.79, 12.42, 22.12], [-8.05, 8.63, 23.15], [-3.3, 15.01, 23.71], [-1.14, 10.2, 24.06], [-5.88, 6.51, 25.64], [0.87, 2.54, 25.47], [1.18, 3.01, 6.79], [1.18, 8.67, 7.05], [1.18, 5.86, 8.29], [-5.89, 10.64, 8.02], [-5.89, 13.59, 9.09], [3.53, 7.83, 9.83], [-8.24, 11.0, 10.38], [1.18, 5.38, 11.33], [1.18, 8.3, 12.12], [-5.88, 13.01, 12.14], [-5.88, 10.07, 12.96], [-5.88, 15.75, 13.86], [1.18, 3.1, 14.32], [1.18, 8.77, 15.21], [1.18, 5.83, 16.03], [-5.88, 10.54, 16.05], [-5.88, 13.48, 16.87], [3.53, 7.81, 17.77], [-8.24, 11.04, 18.23], [1.18, 5.36, 19.12], [1.18, 8.3, 19.95], [-5.88, 13.01, 19.96], [-5.92, 10.06, 20.71], [-5.82, 15.62, 21.83], [1.37, 3.08, 22.03], [1.24, 8.41, 23.05], [0.87, 5.44, 23.96], [-6.01, 10.87, 23.8], [-5.46, 13.6, 25.31], [1.29, 10.28, 25.91], [1.18, 12.43, 6.79], [-3.53, 8.67, 7.05], [-3.53, 5.86, 8.29], [-1.18, 1.21, 8.02], [-1.18, 4.16, 9.09], [-1.17, 7.83, 9.83], [1.18, 11.0, 10.38], [-3.53, 5.38, 11.33], [-3.53, 8.3, 12.12], [-1.18, 3.59, 12.14], [3.53, 10.07, 12.96], [-1.18, 6.33, 13.86], [1.18, 12.52, 14.32], [-3.53, 8.77, 15.21], [-3.53, 5.83, 16.03], [3.53, 10.54, 16.05], [-1.18, 4.06, 16.87], [-1.18, 7.81, 17.77], [1.18, 11.04, 18.23], [-3.53, 5.36, 19.12], [-3.53, 8.3, 19.95], [-1.18, 3.59, 19.96], [3.51, 10.07, 20.88], [-1.24, 6.5, 21.52], [-0.67, 13.03, 23.12], [-3.76, 8.91, 23.12], [-3.59, 5.92, 23.77], [3.59, 10.15, 24.03], [-1.81, 3.55, 23.08], [-1.43, 7.43, 25.21], [-0.48, 14.08, 43.68], [-4.62, 17.65, 44.41], [-3.99, 16.39, 42.2], [-6.1, 6.48, 42.1], [-8.21, 10.71, 39.98], [-4.68, 17.77, 40.01], [-3.99, 16.38, 37.88], [-6.1, 6.48, 37.88], [-0.69, 14.49, 35.75], [-4.69, 17.78, 35.75], [-3.99, 16.38, 33.63], [-6.1, 6.48, 33.63], [-0.69, 14.48, 31.52], [-4.69, 17.77, 31.47], [-4.01, 16.43, 29.27], [-6.13, 6.48, 29.41], [-0.59, 14.38, 27.45], [-4.7, 17.73, 27.04], [-8.01, 10.31, 43.68], [-2.74, 4.46, 44.41], [-2.11, 3.2, 42.2], [0.49, 2.71, 42.1], [-1.62, 6.95, 39.98], [-2.8, 4.58, 40.01], [-2.1, 3.19, 37.88], [0.49, 2.71, 37.88], [-8.22, 10.72, 35.75], [-2.8, 4.59, 35.75], [-2.1, 3.19, 33.63], [0.49, 2.71, 33.63], [-8.22, 10.71, 31.52], [-2.8, 4.61, 31.48], [-2.13, 3.19, 29.34], [0.48, 2.69, 29.41], [-8.12, 10.56, 27.49], [-2.76, 4.45, 27.11], [-1.42, 6.54, 43.68], [-5.56, 10.12, 44.41], [-4.93, 8.85, 42.2], [-2.34, 8.37, 42.1], [-4.45, 12.6, 39.98], [-5.62, 10.23, 40.01], [-4.93, 8.84, 37.88], [-2.33, 8.36, 37.88], [-1.63, 6.96, 35.75], [-5.63, 10.24, 35.75], [-4.93, 8.84, 33.63], [-2.33, 8.36, 33.63], [-1.64, 6.98, 31.49], [-5.62, 10.24, 31.48], [-4.91, 8.8, 29.37], [-2.31, 8.38, 29.33], [-1.43, 6.62, 27.61], [-5.57, 10.12, 27.18], [-4.24, 12.19, 43.68], [1.03, 6.35, 44.41], [1.66, 5.08, 42.2], [-5.16, 14.02, 42.1], [2.14, 8.83, 39.98], [0.97, 6.46, 40.01], [1.66, 5.07, 37.88], [-5.16, 14.01, 37.88], [-4.46, 12.61, 35.75], [0.96, 6.48, 35.75], [1.66, 5.07, 33.63], [-5.16, 14.01, 33.63], [-4.43, 12.6, 31.52], [0.95, 6.46, 31.52], [1.72, 5.01, 29.45], [-5.12, 14.03, 29.41], [-4.48, 12.46, 27.45], [1.13, 6.37, 27.32], [2.35, 8.42, 43.68], [-1.79, 12.0, 44.41], [-1.16, 10.74, 42.2], [1.43, 10.25, 42.1], [-0.68, 14.48, 39.98], [-1.85, 12.12, 40.01], [-1.16, 10.72, 37.88], [1.43, 10.24, 37.88], [2.13, 8.84, 35.75], [-1.86, 12.13, 35.75], [-1.16, 10.72, 33.63], [1.43, 10.24, 33.63], [2.14, 8.81, 31.55], [-1.85, 12.11, 31.47], [-1.21, 10.79, 29.24], [1.39, 10.28, 29.51], [2.18, 8.74, 27.58], [-1.92, 12.14, 27.04]], "largest_force_eV_per_A": 0.064}, "notes_on_the_results": {"warnings": ["The joined cell has rearranged, moving an atom of Cl in BaCl₂ by 4.9 Å, and another search could end elsewhere."]}, "run_times": ["structure search with the learned potential PET-MAD and D3 (180 atoms): 412 s on 16 vCPUs (Intel Xeon).", "r²SCAN+rVV10 potentials and edges of a bulk crystal in our DFT code, 2 runs (2 to 12 atoms): 4 s each on 16 vCPUs (AMD EPYC).", "HSE06 band edges of a bulk crystal in our DFT code, 2 runs (2 to 12 atoms): 7 to 26 s each on 16 vCPUs (AMD EPYC, Intel Xeon).", "r²SCAN+rVV10 relaxation of a slab in our DFT code, 3 runs (90 to 180 atoms): 31 to 270 s each on 16 vCPUs (AMD EPYC).", "r²SCAN+rVV10 single point of a slab in our DFT code, 3 runs (90 to 180 atoms): 23 to 154 s each on 16 vCPUs (AMD EPYC)."]}